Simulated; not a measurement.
{"series": "Diffusion of P in place of Ni, with one Ni vacancy, along grain boundaries of NiSi (MnP type)", "what_changes": "the boundary", "about": "These values are gathered from the members' own records, and the series may have further members that aren't given here. A pair of members is compared in the methods that have both. The methods disagree on it if two put it in opposite orders, each by more than any stated margin, and it's otherwise too close to tell if one is within that margin. Signs are counted likewise. A percentage is null where the mean size is within the margin. Agreement between methods doesn't show that they're right.", "quantities": [{"quantity": "migration barrier in the easiest direction, in eV", "methods_and_checks": ["r²SCAN forms and saddles in the DFT code, from a learned potential's search, with the other methods as single points on those structures, scaled to their own lattices. They're at 0 K, with one defect in a small periodic cell. Each migration barrier counts from the lowest state in its own cell, so a boundary that binds the mover can have a higher one than the crystal and still carry more. A migration barrier leaves out the cost of forming the defect. Antisites weren't sought beside a guest, while one of the host's own defects stands for any small group that was found with that atom less or more. Too few measurements could be compared to pass or fail our migration barriers in conducting compounds. The mean error of r²SCAN was 1.56 eV for 3 loosely measured activation energies of guests in films of TiN (205% of their size, with all of ours too high). Such measurements disagree widely, and a film may have open gaps between its grains."], "members": [{"member": "(011) twin boundary", "note": "In the perfect crystal its lowest form is P on Si, Si on Ni and an empty site of Ni, which in r²SCAN is 0.53 eV under the lowest listed one with no antisite. For P in place of Ni, with one Ni vacancy, at the boundary: its route along [01-1] passes a form with an atom on another element's site, and such routes weren't sought systematically.", "r²SCAN": 2.11, "PBEsol": 1.96, "RPBE": 1.87}, {"member": "(101) twin boundary", "note": "In the perfect crystal its lowest form is P on Si, Si on Ni and an empty site of Ni, which in r²SCAN is 0.53 eV under the lowest listed one with no antisite. For P in place of Ni, with one Ni vacancy, at the boundary: its route along [-101] passes a form with an atom on another element's site, and such routes weren't sought systematically. At the boundary a lone Ni vacancy's lowest route passes through antisites in r²SCAN. Those weren't sought systematically beside the guest, so the guest's barrier may be too high, and its values don't compare with that vacancy's.", "r²SCAN": 1.81, "PBEsol": 1.78, "RPBE": 1.66}, {"member": "(110) twin boundary", "note": "In the perfect crystal its lowest form is P on Si, Si on Ni and an empty site of Ni, which in r²SCAN is 0.53 eV under the lowest listed one with no antisite. For P in place of Ni, with one Ni vacancy, at the boundary: its route along [001] passes a form with an atom on another element's site, and such routes weren't sought systematically.", "r²SCAN": 2.12, "PBEsol": 1.96, "RPBE": 1.78}, {"member": "(111) twin boundary", "note": "At the boundary its lowest form is P on Si and an empty site of Ni, which in r²SCAN is 0.03 eV under the lowest listed one with no antisite. In the perfect crystal its lowest form is P on Si, Si on Ni and an empty site of Ni, which in r²SCAN is 0.53 eV under the lowest listed one with no antisite. For P in place of Ni, with one Ni vacancy, at the boundary: its lowest form has an atom on another element's site, and might come apart. Such forms weren't sought systematically, so other cells may have one that was missed. The relaxed hops of its routes don't pass that form, so its barriers assume equilibrium between the forms, and leaving it may take more. For P in place of Ni, with one Ni vacancy, at the boundary: its route along [1-10] passes a form with an atom on another element's site, and such routes weren't sought systematically. At the boundary a lone Ni vacancy's lowest route passes through antisites in r²SCAN. Those weren't sought systematically beside the guest, so the guest's barrier may be too high, and its values don't compare with that vacancy's.", "r²SCAN": 1.87, "PBEsol": 1.99, "RPBE": 1.62}], "agreement": {"margin": 0.05, "all methods": {"on_each_member's_sign": {"agree": 4, "disagree": 0}, "on_each_pair's_order": {"agree": 2, "disagree": 0, "too_close_to_tell": 4}}, "PBEsol against r²SCAN": {"on_each_member's_sign": {"agree": 4, "disagree": 0}, "on_each_pair's_order": {"agree": 3, "disagree": 0, "too_close_to_tell": 3}, "mean_difference": -0.055, "mean_absolute_difference_as_percent_of_the_mean_size": 5.8, "mean_absolute_difference_in_changes_between_members_as_percent_of_their_mean_size": 82.1}, "RPBE against r²SCAN": {"on_each_member's_sign": {"agree": 4, "disagree": 0}, "on_each_pair's_order": {"agree": 4, "disagree": 0, "too_close_to_tell": 2}, "mean_difference": -0.245, "mean_absolute_difference_as_percent_of_the_mean_size": 12.4, "mean_absolute_difference_in_changes_between_members_as_percent_of_their_mean_size": 49.6}}}, {"quantity": "segregation energy of the lowest state, in eV (negative where it's bound)", "methods_and_checks": ["r²SCAN forms and saddles in the DFT code, from a learned potential's search, with the other methods as single points on those structures, scaled to their own lattices. They're at 0 K, with one defect in a small periodic cell. Each migration barrier counts from the lowest state in its own cell, so a boundary that binds the mover can have a higher one than the crystal and still carry more. A migration barrier leaves out the cost of forming the defect. Antisites weren't sought beside a guest, while one of the host's own defects stands for any small group that was found with that atom less or more. Too few measurements could be compared to pass or fail our migration barriers in conducting compounds. The mean error of r²SCAN was 1.56 eV for 3 loosely measured activation energies of guests in films of TiN (205% of their size, with all of ours too high). Such measurements disagree widely, and a film may have open gaps between its grains. "], "members": [{"member": "(011) twin boundary", "note": "In the perfect crystal its lowest form is P on Si, Si on Ni and an empty site of Ni, which in r²SCAN is 0.53 eV under the lowest listed one with no antisite. For P in place of Ni, with one Ni vacancy, at the boundary: its route along [01-1] passes a form with an atom on another element's site, and such routes weren't sought systematically. For P in place of Ni, with one Ni vacancy, in the perfect crystal: its lowest form has an atom on another element's site, and might come apart. Such forms weren't sought systematically, so other cells may have one that was missed. In r²SCAN, at the relaxations' settings, it lies 0.52 eV under the lowest relaxed form with none, from which its barriers would be that much lower. Its routes don't pass that form, so its barriers assume equilibrium between the forms, and leaving it may take more.", "r²SCAN": -0.61, "PBEsol": -0.51, "RPBE": -0.54}, {"member": "(101) twin boundary", "note": "In the perfect crystal its lowest form is P on Si, Si on Ni and an empty site of Ni, which in r²SCAN is 0.53 eV under the lowest listed one with no antisite. For P in place of Ni, with one Ni vacancy, at the boundary: its route along [-101] passes a form with an atom on another element's site, and such routes weren't sought systematically. For P in place of Ni, with one Ni vacancy, in the perfect crystal: its lowest form has an atom on another element's site, and might come apart. Such forms weren't sought systematically, so other cells may have one that was missed. In r²SCAN, at the relaxations' settings, it lies 0.52 eV under the lowest relaxed form with none, from which its barriers would be that much lower. Its routes don't pass that form, so its barriers assume equilibrium between the forms, and leaving it may take more. At the boundary a lone Ni vacancy's lowest route passes through antisites in r²SCAN. Those weren't sought systematically beside the guest, so the guest's barrier may be too high, and its values don't compare with that vacancy's.", "r²SCAN": -1.98, "PBEsol": -1.84, "RPBE": -1.66}, {"member": "(110) twin boundary", "note": "In the perfect crystal its lowest form is P on Si, Si on Ni and an empty site of Ni, which in r²SCAN is 0.53 eV under the lowest listed one with no antisite. For P in place of Ni, with one Ni vacancy, at the boundary: its route along [001] passes a form with an atom on another element's site, and such routes weren't sought systematically. For P in place of Ni, with one Ni vacancy, in the perfect crystal: its lowest form has an atom on another element's site, and might come apart. Such forms weren't sought systematically, so other cells may have one that was missed. In r²SCAN, at the relaxations' settings, it lies 0.52 eV under the lowest relaxed form with none, from which its barriers would be that much lower. Its routes don't pass that form, so its barriers assume equilibrium between the forms, and leaving it may take more.", "r²SCAN": -0.87, "PBEsol": -0.72, "RPBE": -0.77}, {"member": "(111) twin boundary", "note": "At the boundary its lowest form is P on Si and an empty site of Ni, which in r²SCAN is 0.03 eV under the lowest listed one with no antisite. In the perfect crystal its lowest form is P on Si, Si on Ni and an empty site of Ni, which in r²SCAN is 0.53 eV under the lowest listed one with no antisite. For P in place of Ni, with one Ni vacancy, at the boundary: its lowest form has an atom on another element's site, and might come apart. Such forms weren't sought systematically, so other cells may have one that was missed. The relaxed hops of its routes don't pass that form, so its barriers assume equilibrium between the forms, and leaving it may take more. For P in place of Ni, with one Ni vacancy, at the boundary: its route along [1-10] passes a form with an atom on another element's site, and such routes weren't sought systematically. For P in place of Ni, with one Ni vacancy, in the perfect crystal: its lowest form has an atom on another element's site, and might come apart. Such forms weren't sought systematically, so other cells may have one that was missed. In r²SCAN, at the relaxations' settings, it lies 0.52 eV under the lowest relaxed form with none, from which its barriers would be that much lower. Its routes don't pass that form, so its barriers assume equilibrium between the forms, and leaving it may take more. At the boundary a lone Ni vacancy's lowest route passes through antisites in r²SCAN. Those weren't sought systematically beside the guest, so the guest's barrier may be too high, and its values don't compare with that vacancy's.", "r²SCAN": -1.24, "PBEsol": -1.35, "RPBE": -1.12}], "agreement": {"margin": 0.05, "all methods": {"on_each_member's_sign": {"agree": 4, "disagree": 0}, "on_each_pair's_order": {"agree": 6, "disagree": 0}}, "PBEsol against r²SCAN": {"on_each_member's_sign": {"agree": 4, "disagree": 0}, "on_each_pair's_order": {"agree": 6, "disagree": 0}, "mean_difference": 0.07, "mean_absolute_difference_as_percent_of_the_mean_size": 10.6, "mean_absolute_difference_in_changes_between_members_as_percent_of_their_mean_size": 18.3}, "RPBE against r²SCAN": {"on_each_member's_sign": {"agree": 4, "disagree": 0}, "on_each_pair's_order": {"agree": 6, "disagree": 0}, "mean_difference": 0.152, "mean_absolute_difference_as_percent_of_the_mean_size": 13.0, "mean_absolute_difference_in_changes_between_members_as_percent_of_their_mean_size": 17.2}}}, {"quantity": "migration barrier in the easiest direction less the perfect crystal's, in eV", "methods_and_checks": ["r²SCAN forms and saddles in the DFT code, from a learned potential's search, with the other methods as single points on those structures, scaled to their own lattices. They're at 0 K, with one defect in a small periodic cell. Each migration barrier counts from the lowest state in its own cell, so a boundary that binds the mover can have a higher one than the crystal and still carry more. A migration barrier leaves out the cost of forming the defect. Antisites weren't sought beside a guest, while one of the host's own defects stands for any small group that was found with that atom less or more. Too few measurements could be compared to pass or fail our migration barriers in conducting compounds. The mean error of r²SCAN was 1.56 eV for 3 loosely measured activation energies of guests in films of TiN (205% of their size, with all of ours too high). Such measurements disagree widely, and a film may have open gaps between its grains."], "members": [{"member": "(011) twin boundary", "note": "In the perfect crystal its lowest form is P on Si, Si on Ni and an empty site of Ni, which in r²SCAN is 0.53 eV under the lowest listed one with no antisite. For P in place of Ni, with one Ni vacancy, at the boundary: its route along [01-1] passes a form with an atom on another element's site, and such routes weren't sought systematically. For P in place of Ni, with one Ni vacancy, in the perfect crystal: its lowest form has an atom on another element's site, and might come apart. Such forms weren't sought systematically, so other cells may have one that was missed. In r²SCAN, at the relaxations' settings, it lies 0.52 eV under the lowest relaxed form with none, from which its barriers would be that much lower. Its routes don't pass that form, so its barriers assume equilibrium between the forms, and leaving it may take more.", "r²SCAN": -0.27, "PBEsol": -0.36, "RPBE": -0.17}, {"member": "(101) twin boundary", "note": "In the perfect crystal its lowest form is P on Si, Si on Ni and an empty site of Ni, which in r²SCAN is 0.53 eV under the lowest listed one with no antisite. For P in place of Ni, with one Ni vacancy, at the boundary: its route along [-101] passes a form with an atom on another element's site, and such routes weren't sought systematically. For P in place of Ni, with one Ni vacancy, in the perfect crystal: its lowest form has an atom on another element's site, and might come apart. Such forms weren't sought systematically, so other cells may have one that was missed. In r²SCAN, at the relaxations' settings, it lies 0.52 eV under the lowest relaxed form with none, from which its barriers would be that much lower. Its routes don't pass that form, so its barriers assume equilibrium between the forms, and leaving it may take more. At the boundary a lone Ni vacancy's lowest route passes through antisites in r²SCAN. Those weren't sought systematically beside the guest, so the guest's barrier may be too high, and its values don't compare with that vacancy's.", "r²SCAN": -0.57, "PBEsol": -0.55, "RPBE": -0.39}, {"member": "(110) twin boundary", "note": "In the perfect crystal its lowest form is P on Si, Si on Ni and an empty site of Ni, which in r²SCAN is 0.53 eV under the lowest listed one with no antisite. For P in place of Ni, with one Ni vacancy, at the boundary: its route along [001] passes a form with an atom on another element's site, and such routes weren't sought systematically. For P in place of Ni, with one Ni vacancy, in the perfect crystal: its lowest form has an atom on another element's site, and might come apart. Such forms weren't sought systematically, so other cells may have one that was missed. In r²SCAN, at the relaxations' settings, it lies 0.52 eV under the lowest relaxed form with none, from which its barriers would be that much lower. Its routes don't pass that form, so its barriers assume equilibrium between the forms, and leaving it may take more.", "r²SCAN": -0.26, "PBEsol": -0.37, "RPBE": -0.26}, {"member": "(111) twin boundary", "note": "At the boundary its lowest form is P on Si and an empty site of Ni, which in r²SCAN is 0.03 eV under the lowest listed one with no antisite. In the perfect crystal its lowest form is P on Si, Si on Ni and an empty site of Ni, which in r²SCAN is 0.53 eV under the lowest listed one with no antisite. For P in place of Ni, with one Ni vacancy, at the boundary: its lowest form has an atom on another element's site, and might come apart. Such forms weren't sought systematically, so other cells may have one that was missed. The relaxed hops of its routes don't pass that form, so its barriers assume equilibrium between the forms, and leaving it may take more. For P in place of Ni, with one Ni vacancy, at the boundary: its route along [1-10] passes a form with an atom on another element's site, and such routes weren't sought systematically. For P in place of Ni, with one Ni vacancy, in the perfect crystal: its lowest form has an atom on another element's site, and might come apart. Such forms weren't sought systematically, so other cells may have one that was missed. In r²SCAN, at the relaxations' settings, it lies 0.52 eV under the lowest relaxed form with none, from which its barriers would be that much lower. Its routes don't pass that form, so its barriers assume equilibrium between the forms, and leaving it may take more. At the boundary a lone Ni vacancy's lowest route passes through antisites in r²SCAN. Those weren't sought systematically beside the guest, so the guest's barrier may be too high, and its values don't compare with that vacancy's.", "r²SCAN": -0.51, "PBEsol": -0.34, "RPBE": -0.42}], "agreement": {"margin": 0.05, "all methods": {"on_each_member's_sign": {"agree": 4, "disagree": 0}, "on_each_pair's_order": {"agree": 2, "disagree": 0, "too_close_to_tell": 4}}, "PBEsol against r²SCAN": {"on_each_member's_sign": {"agree": 4, "disagree": 0}, "on_each_pair's_order": {"agree": 3, "disagree": 0, "too_close_to_tell": 3}, "mean_difference": -0.0025, "mean_absolute_difference_as_percent_of_the_mean_size": 24.2, "mean_absolute_difference_in_changes_between_members_as_percent_of_their_mean_size": 81.2}, "RPBE against r²SCAN": {"on_each_member's_sign": {"agree": 4, "disagree": 0}, "on_each_pair's_order": {"agree": 4, "disagree": 0, "too_close_to_tell": 2}, "mean_difference": 0.0925, "mean_absolute_difference_as_percent_of_the_mean_size": 23.0, "mean_absolute_difference_in_changes_between_members_as_percent_of_their_mean_size": 47.0}}}, {"quantity": "activation energy of that mover's dilute flux in the easiest direction less the perfect crystal's, in eV (with the segregation energy counted)", "methods_and_checks": ["r²SCAN forms and saddles in the DFT code, from a learned potential's search, with the other methods as single points on those structures, scaled to their own lattices. They're at 0 K, with one defect in a small periodic cell. Each migration barrier counts from the lowest state in its own cell, so a boundary that binds the mover can have a higher one than the crystal and still carry more. A migration barrier leaves out the cost of forming the defect. Antisites weren't sought beside a guest, while one of the host's own defects stands for any small group that was found with that atom less or more. Too few measurements could be compared to pass or fail our migration barriers in conducting compounds. The mean error of r²SCAN was 1.56 eV for 3 loosely measured activation energies of guests in films of TiN (205% of their size, with all of ours too high). Such measurements disagree widely, and a film may have open gaps between its grains. "], "members": [{"member": "(011) twin boundary", "note": "In the perfect crystal its lowest form is P on Si, Si on Ni and an empty site of Ni, which in r²SCAN is 0.53 eV under the lowest listed one with no antisite. For P in place of Ni, with one Ni vacancy, at the boundary: its route along [01-1] passes a form with an atom on another element's site, and such routes weren't sought systematically. For P in place of Ni, with one Ni vacancy, in the perfect crystal: its lowest form has an atom on another element's site, and might come apart. Such forms weren't sought systematically, so other cells may have one that was missed. In r²SCAN, at the relaxations' settings, it lies 0.52 eV under the lowest relaxed form with none, from which its barriers would be that much lower. Its routes don't pass that form, so its barriers assume equilibrium between the forms, and leaving it may take more.", "r²SCAN": -0.88, "PBEsol": -0.87, "RPBE": -0.71}, {"member": "(101) twin boundary", "note": "In the perfect crystal its lowest form is P on Si, Si on Ni and an empty site of Ni, which in r²SCAN is 0.53 eV under the lowest listed one with no antisite. For P in place of Ni, with one Ni vacancy, at the boundary: its route along [-101] passes a form with an atom on another element's site, and such routes weren't sought systematically. For P in place of Ni, with one Ni vacancy, in the perfect crystal: its lowest form has an atom on another element's site, and might come apart. Such forms weren't sought systematically, so other cells may have one that was missed. In r²SCAN, at the relaxations' settings, it lies 0.52 eV under the lowest relaxed form with none, from which its barriers would be that much lower. Its routes don't pass that form, so its barriers assume equilibrium between the forms, and leaving it may take more. At the boundary a lone Ni vacancy's lowest route passes through antisites in r²SCAN. Those weren't sought systematically beside the guest, so the guest's barrier may be too high, and its values don't compare with that vacancy's.", "r²SCAN": -2.55, "PBEsol": -2.39, "RPBE": -2.05}, {"member": "(110) twin boundary", "note": "In the perfect crystal its lowest form is P on Si, Si on Ni and an empty site of Ni, which in r²SCAN is 0.53 eV under the lowest listed one with no antisite. For P in place of Ni, with one Ni vacancy, at the boundary: its route along [001] passes a form with an atom on another element's site, and such routes weren't sought systematically. For P in place of Ni, with one Ni vacancy, in the perfect crystal: its lowest form has an atom on another element's site, and might come apart. Such forms weren't sought systematically, so other cells may have one that was missed. In r²SCAN, at the relaxations' settings, it lies 0.52 eV under the lowest relaxed form with none, from which its barriers would be that much lower. Its routes don't pass that form, so its barriers assume equilibrium between the forms, and leaving it may take more.", "r²SCAN": -1.13, "PBEsol": -1.09, "RPBE": -1.03}, {"member": "(111) twin boundary", "note": "At the boundary its lowest form is P on Si and an empty site of Ni, which in r²SCAN is 0.03 eV under the lowest listed one with no antisite. In the perfect crystal its lowest form is P on Si, Si on Ni and an empty site of Ni, which in r²SCAN is 0.53 eV under the lowest listed one with no antisite. For P in place of Ni, with one Ni vacancy, at the boundary: its lowest form has an atom on another element's site, and might come apart. Such forms weren't sought systematically, so other cells may have one that was missed. The relaxed hops of its routes don't pass that form, so its barriers assume equilibrium between the forms, and leaving it may take more. For P in place of Ni, with one Ni vacancy, at the boundary: its route along [1-10] passes a form with an atom on another element's site, and such routes weren't sought systematically. For P in place of Ni, with one Ni vacancy, in the perfect crystal: its lowest form has an atom on another element's site, and might come apart. Such forms weren't sought systematically, so other cells may have one that was missed. In r²SCAN, at the relaxations' settings, it lies 0.52 eV under the lowest relaxed form with none, from which its barriers would be that much lower. Its routes don't pass that form, so its barriers assume equilibrium between the forms, and leaving it may take more. At the boundary a lone Ni vacancy's lowest route passes through antisites in r²SCAN. Those weren't sought systematically beside the guest, so the guest's barrier may be too high, and its values don't compare with that vacancy's.", "r²SCAN": -1.75, "PBEsol": -1.69, "RPBE": -1.54}], "agreement": {"margin": 0.05, "all methods": {"on_each_member's_sign": {"agree": 4, "disagree": 0}, "on_each_pair's_order": {"agree": 6, "disagree": 0}}, "PBEsol against r²SCAN": {"on_each_member's_sign": {"agree": 4, "disagree": 0}, "on_each_pair's_order": {"agree": 6, "disagree": 0}, "mean_difference": 0.0675, "mean_absolute_difference_as_percent_of_the_mean_size": 4.3, "mean_absolute_difference_in_changes_between_members_as_percent_of_their_mean_size": 8.3}, "RPBE against r²SCAN": {"on_each_member's_sign": {"agree": 4, "disagree": 0}, "on_each_pair's_order": {"agree": 6, "disagree": 0}, "mean_difference": 0.245, "mean_absolute_difference_as_percent_of_the_mean_size": 15.5, "mean_absolute_difference_in_changes_between_members_as_percent_of_their_mean_size": 22.0}}}]}